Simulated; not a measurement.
{"formula": "La2Mn3Ge5", "space_group": "Ibam", "property": "magnetic ground state among collinear orders", "method": {"name": "r²SCAN", "program": "dft", "known_error": "On metals of V to Ni other than oxides and halides in our tests, it told rightly whether a magnet has a net moment or is an antiferromagnet in 82 of 96, made strong magnets' net moments 14% too large on average, and gave moments to 13 of 22 that have no magnetic order. Its competing phases and elements may have used any of our builds. Put on one zero, their energies agreed within 0.13 meV per atom in nine of ten, but about one magnetic run in fifty ended in another state."}, "notes": ["The moments are spins alone, and a site's is that within a sphere whose radius is about 0.4 of its atom's shortest bond.", "A label such as Mn1 counts that element's sites, in the structure's order.", "Plain r²SCAN's moments in the antiferromagnetic metals that we tested were about right where the measured ones are large, but 1 to 2 μB too high where those are about 2 μB or less. Plain r²SCAN also gives moments, small or large, to many metals that have no magnetic order."], "caution": "Some of these results are doubtful; see the notes after them.", "structure": {"cell": {"a": 10.2, "b": 12.62, "c": 6.098}, "sites": [["La", "8j", 0.2368, 0.3694, 0], ["Mn", "4a", 0, 0, 0.25], ["Mn", "8j", 0.0907, 0.6392, 0], ["Ge", "4b", 0.5, 0, 0.25], ["Ge", "8g", 0, 0.2181, 0.25], ["Ge", "8j", 0.1674, 0.1013, 0]], "relaxed_in": "r²SCAN", "starting_structure": "a guess, made by putting other elements into a known structure and scaling its cell"}, "values": {"magnetic_order": "antiferromagnetic", "kind_of_order_is_decided_in_this_method": false, "net_moment_μB_per_formula_unit": 0.0, "site_moments_μB": {"La": [0.05, -0.05, 0.02, -0.02], "Mn1": [3.64, -3.64], "Mn2": [3.38, -3.38, 3.26, -3.26], "Ge1": [0.05, -0.05], "Ge2": [0.08, -0.08, 0.04, -0.04], "Ge3": [0.09, -0.09, 0.03, -0.03]}, "list_of_orders": [{"order": "parallel spins", "energy_meV_per_magnetic_atom": 0}, {"order": "the ground state's order (spins opposed in half of the Mn1–Mn1 pairs at 3.08 Å, half of the Mn2–Mn2 pairs at 3.63 Å, 1/4 of the Mn1–Mn2 pairs at 4.75 Å and 1/4 at 4.88 Å)", "energy_meV_per_magnetic_atom": 10.5}, {"order": "spins opposed in all of the Mn1–Mn1 pairs at 3.08 Å, all of the Mn2–Mn2 pairs at 3.63 Å, half of the Mn1–Mn2 pairs at 4.75 Å and half at 4.88 Å", "energy_meV_per_magnetic_atom": 18.5}]}, "ground_state": {"method": "r²SCAN", "program": "dft", "energy_above_hull_meV_per_atom": 84}, "notes_on_the_results": {"notes": ["By their coarse meshes of k-points, the list's energies can be several meV off.", "The magnetic order is undecided, since the lowest states are too close to rank with confidence. One of them has a net moment of 10.0 μB per formula unit, and the values are for another. Spins are opposed in half of the Mn1–Mn1 pairs at 3.05 Å and in half of the Mn2–Mn2 pairs at 3.57 Å.", "This is the lowest state found from 14 collinear starts. The list's distances and energies, per Mn, are from rougher runs with fewer k-points, on the structure relaxed from parallel spins. With the two compared states relaxed and with the full k-points, this state lies 2.5 meV per Mn below parallel spins. The list leaves out further states, from +24 up.", "By our own fit to the orders' energies, the couplings compete. So a non-collinear order, which this search leaves out, is likely to be lower.", "In its magnetic order, a distortion strains the crystal by up to 0.9% and shifts atoms by up to 0.09 Å, which is averaged out in the structure that is given."]}}